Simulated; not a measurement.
{"series": "A film of a polar (Pca2₁) fluorite-type crystal (001), 8 cation planes thick, at the polar bulk's lattice, between Co-ended CoSi₂(001) electrodes, polarised upwards, with one O moved from the film's outermost layer into the electrode at the top face", "what_changes": "the film", "about": "These values are gathered from the members' own records, and the series may have further members that aren't given here. A pair of members is compared in the methods that have both. The methods disagree on it if two put it in opposite orders, each by more than any stated margin, and it's otherwise too close to tell if one is within that margin. Signs are counted likewise. A percentage is null where the mean size is within the margin. Agreement between methods doesn't show that they're right.", "quantities": [{"quantity": "the energy to make the defect, in eV", "methods_and_checks": ["Each is a shorted, periodic stack at 0 K, relaxed in r²SCAN+rVV10 in VASP from one domain, with interfaces that the learned potential PET-MAD proposed. The other methods are single points on that structure. The electrodes are strained onto the film, by amounts and in cells that can differ between members. An alloy is one ordered arrangement. A stack with an electrode of pure Fe, Co or Ni has collinear spin, and any other has no spin, even if it's magnetic. A defect can trade electrons with the electrodes, and a charged one is then a sheet of charge, which can cost more than a dilute one would. Against measurements of which electrode takes more oxygen from Hf₀.₅Zr₀.₅O₂, three of four pairs are in the right order, which just misses our mark. TiN rightly comes before RuO₂, Mo and Pt, but W wrongly comes after Pt, by 0.3 eV (9%). Faces of nearly the same energy can have very different barriers, and the search can miss a lower one. Between HfO₂, Hf₀.₅Zr₀.₅O₂ and ZrO₂ on one electrode, beyond the usual shift between those films, 30% of the barriers differed by over 0.25 eV (14% of their mean), and the worst by 2.5 eV, which can reverse the change on switching. So such a difference may come from the face that was found, and not from the film or electrode."], "members": [{"member": "HfO₂", "note": "There is one in 52 Å², and the emptied site is 17.4 Å above the bottom cation plane and the atom is 21.8 Å above the bottom cation plane. Its cell has 52 Å², with an electrode strained by up to 6%. It has doubts on a distorted electrode.", "r²SCAN+rVV10": 3.48, "PBEsol": 3.2, "LDA": 3.24, "RPBE": 3.14}, {"member": "Hf₀.₅Zr₀.₅O₂", "note": "There is one in 53 Å², and the emptied site is 17.5 Å above the bottom cation plane and the atom is 21.8 Å above the bottom cation plane. Its cell has 53 Å², with an electrode strained by up to 5%.", "r²SCAN+rVV10": 3.61, "PBEsol": 3.31, "LDA": 3.34, "RPBE": 3.26}, {"member": "ZrO₂", "note": "There is one in 53 Å², and the emptied site is 17.5 Å above the bottom cation plane and the atom is 21.9 Å above the bottom cation plane. Its cell has 53 Å², with an electrode strained by up to 5%.", "r²SCAN+rVV10": 3.46, "PBEsol": 3.21, "LDA": 3.25, "RPBE": 3.11}], "agreement": {"margin": 0.05, "all methods": {"on_each_member's_sign": {"agree": 3, "disagree": 0}, "on_each_pair's_order": {"agree": 2, "disagree": 0, "too_close_to_tell": 1}}, "PBEsol against r²SCAN+rVV10": {"on_each_member's_sign": {"agree": 3, "disagree": 0}, "on_each_pair's_order": {"agree": 2, "disagree": 0, "too_close_to_tell": 1}, "mean_difference": -0.277, "mean_absolute_difference_as_percent_of_the_mean_size": 7.9, "mean_absolute_difference_in_changes_between_members_as_percent_of_their_mean_size": 33.3}, "LDA against r²SCAN+rVV10": {"on_each_member's_sign": {"agree": 3, "disagree": 0}, "on_each_pair's_order": {"agree": 2, "disagree": 0, "too_close_to_tell": 1}, "mean_difference": -0.24, "mean_absolute_difference_as_percent_of_the_mean_size": 6.8, "mean_absolute_difference_in_changes_between_members_as_percent_of_their_mean_size": 40.0}, "RPBE against r²SCAN+rVV10": {"on_each_member's_sign": {"agree": 3, "disagree": 0}, "on_each_pair's_order": {"agree": 2, "disagree": 0, "too_close_to_tell": 1}, "mean_difference": -0.347, "mean_absolute_difference_as_percent_of_the_mean_size": 9.9, "mean_absolute_difference_in_changes_between_members_as_percent_of_their_mean_size": 6.7}}}]}